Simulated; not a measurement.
{"formula": "LiLuP2S6", "space_group": "C2/c", "property": "orbital make-up of the electronic states", "method": {"name": "r²SCAN+rVV10, with Löwdin's projections of the states", "program": "our DFT code", "known_error": "In our tests on 61 crystals, our DFT code and VASP agreed within 0.05 eV on a centre and 1 point on a share nine times in ten, but another choice of orbitals often changes a share by 10 to 60% of itself, and typically moves a centre by 0.1 eV, or by 0.3 for an early metal's d and 0.7 for a metal's p."}, "notes": ["Our DFT code projects the states on free atoms' orbitals, made orthogonal by Löwdin's method, and our own script averages over energy, so counts and shares are approximate.", "A shell's centre is the mean energy of the middle 80% of its filled states, over all its element's atoms, and its marks are the means around their 10% and 90% points. Its count includes its share of the bonds, so a formally empty shell has one too.", "Energies are from the valence-band top, and states are counted down to −12 eV, or −17 for Lu 5d, P 3p and S 3p. A shell may have gaps between its marks, so its centre is a mean and needn't be a level. Weight in a distant band can pull a mark far out, and the centre too.", "The shares of the highest filled and the lowest empty state are means over any states that are degenerate with them. Those within 0.3 eV can differ, since a flatter band nearby can outweigh that state.", "The rest of the states lies in shells that aren't named, such as most elements' outer s, or in no orbital, as between the atoms. Most metals' empty p shells aren't projected on, so their neighbours' counts and shares take in part of that weight.", "The d shell of Lu is wide enough to take in part of the neighbours' states, so its weight in the filled states can be too high.", "r²SCAN puts Lu's filled 4f levels too high, so their centre is too shallow.", "These states are calculated without spin–orbit coupling, which would split Lu 4f.", "The remaining notes are on the crystal's structure and ground state.", "The gap in r²SCAN+rVV10 is typically 20 to 30% too narrow, by our tests."], "structure": {"cell": {"a": 7.022, "b": 10.938, "c": 11.721, "beta": 94.63}, "sites": [["Li", "4e", 0, 0.1431, 0.25], ["Lu", "4e", 0, 0.505, 0.25], ["P", "8f", 0.1459, 0.1733, 0.7191], ["S", "8f", 0.1621, 0.3268, 0.6231], ["S", "8f", 0.1683, 0.0202, 0.6232], ["S", "8f", 0.1711, 0.3265, 0.1372]], "relaxed_in": "r²SCAN+rVV10", "starting_structure": "a guess, made by putting other elements into another crystal's structure, and relaxing or resizing it with learned potentials"}, "values": {"filled_shells": {"Lu 5d": {"electrons_per_atom": 1.8, "centre_eV": null, "lower_mark_eV": null, "upper_mark_eV": -0.8}, "Lu 4f": {"electrons_per_atom": 14.0, "centre_eV": -3.63, "lower_mark_eV": -3.7, "upper_mark_eV": -3.6}, "P 3p": {"electrons_per_atom": 2.9, "centre_eV": null, "lower_mark_eV": null, "upper_mark_eV": -2.8}, "S 3p": {"electrons_per_atom": 4.6, "centre_eV": -1.99, "lower_mark_eV": -5.2, "upper_mark_eV": -0.4}}, "shares_within_0.3_eV_of_the_valence_band_top_percent": {"S 3p": 92, "P 3p": 2, "Lu 5d": 1, "Lu 4f": 1, "the rest": 4}, "shares_within_0.3_eV_of_the_conduction_band_bottom_percent": {"Lu 5d": 38, "S 3p": 21, "P 3p": 14, "the rest": 26}, "shares_of_the_highest_filled_state_percent": {"S 3p": 88, "P 3p": 3, "Lu 5d": 1, "Lu 4f": 1, "the rest": 7}, "shares_of_the_lowest_empty_state_percent": {"Lu 5d": 38, "S 3p": 20, "P 3p": 18, "the rest": 24}}, "ground_state": {"method": "r²SCAN+rVV10", "program": "our DFT code", "energy_above_hull_meV_per_atom": 0, "magnetic_order": "none"}, "notes_on_the_results": {"notes": ["Part of Lu 5d lies far down, among the s bands, which pull its lower mark down to −12.8 eV, and can pull its centre too, which comes out at −3.84 eV, so neither is given as a value.", "Part of P 3p lies far down, among the s bands, which pull its lower mark down to −12.6 eV, and can pull its centre too, which comes out at −6.87 eV, so neither is given as a value."]}, "run_times": {"this_property": ["Our DFT code, r²SCAN+rVV10 single point with density of states (20 atoms, 75 k-points, 500-point k-mesh for the density of states): 30 s on 16 vCPUs (AMD EPYC)."]}}